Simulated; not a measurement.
{"material": "Cmcm Pd₃S(001) on P2₁/m ZrSe₃(001)", "family": "metals on semiconductors and insulators", "design": {"substrate": "ZrSe3", "film": "Pd3S", "fit": 1}, "method": "One abrupt interface between two stoichiometric slabs in vacuum, at 0 K, with the film strained to the substrate. Indices are on the axes of each space group's standard setting. Each crystal was relaxed beforehand in r²SCAN+rVV10 in VASP. The learned potential PET-MAD ranked its faces and endings, and with D3 chose the arrangement, and but for magnetic metals and some other magnets set the film's thinning and inner displacements and each slab's far face, which DFT holds as they are. r²SCAN+rVV10 in our DFT code (PAW, 480 eV, dipole correction) relaxed up to 6 Å on each side of the interface, and the same atoms of each slab alone, for up to three pairs of endings. The values are those of the pair with the highest work of separation less the cost of its two cuts, which is the potential's less what the bare slabs gain in DFT. That pair's bare film is then compared, by its shape, with a table, made once beforehand, of the substrates that this library's calculations relaxed for the same cut of its face. Here the most like of them lies clearly above the lowest in a cell that tiles this one, of those with no more paired anions. So the film is also started from that lowest slab, strained to fit, and relaxed and run in the same way as the search's. It ends 0.21 J/m² lower, so the work of separation, the film's bare levels and the dipole are that film's. Band edges are those of the unstrained bulk crystals in HSE06, plus any spin–orbit shift, lined up by the atoms' potentials in each slab's middle, and followed to the interface along any field there. The spin–orbit shifts of ZrSe₃ are from r²SCAN in VASP.", "check_against_measurements": {"summary": "The barriers were compared with published measurements on 249 pairs, whatever face was measured and with a pair's two barriers related by its measured gap, and were 0.45 eV off for electrons and 0.53 for holes (root mean square), with the largest misses on wide gaps. Their differences between two substrates under one metal beat predicting none, though for electrons only narrowly without the gaps of over 5 eV, but those between two metals on one substrate didn't: they were 0.44 eV off against 0.38, though 70% of those measured at 0.2 eV or more had the right sign. The works were compared with those of 62 pairs, mostly from liquid drops on ceramics or glass and then raised by 28% (the median by which the solid metals' calculated surface energies exceed their liquids' measured surface tensions), and were 0.76 J/m² too high on average, most of all on nitrides, SiC and diamond, and their differences were worse than predicting none (1.04 against 0.54 J/m²). The dipole is unchecked. Where two metals' barriers were calculated to differ by 0.65 eV or more, the measured difference was typically a third of that, so a ranking of metals is the calculation's, and may not hold in real contacts. The 25 electron barriers that were calculated at 0.6 eV or less, with 1.5 eV or more for holes, were 0.5 eV too low on average. About a fifth of the library was added after this comparison: most of its magnets, ordered alloys and semimetals, every crystal of over 24 atoms, and those with Pr, Nd or a noble gas. Eleven electron barriers with those metals, seven of them Cr's, were then 0.77 eV off, or 0.43 without Cr on BN, which was 2.2 eV too low. Three more were stopped unfinished.", "properties": {"electron barrier": {"bar": "missed, with an error in a change of substrate of 0.63 eV, against a bar of 0.40 and 1.31 for predicting no change", "least_change_taken_as_resolved": "0.65 eV"}, "hole barrier": {"bar": "missed, with an error in a change of substrate of 0.80 eV, against a bar of 0.40 and 1.71 for predicting no change", "least_change_taken_as_resolved": "0.8 eV"}}, "failed": {"a barrier's change between two metals on one substrate": "an error of 0.44 eV, against a bar of 0.40 and 0.38 for predicting no change", "work of separation": "an error in a change of 1.04 J/m², against a bar of 0.45 and 0.54 for predicting no change"}}, "known_limit": "Against measurements of liquid metals on crystals with a gap, this method's works of separation did worse than predicting no change. They are those of ideal, clean faces, and can be many times the measured ones, above all on diamond, SiC and nitrides.", "warnings": ["Nothing tests how far the two crystals would react in time, or whether this interface could be grown. Other faces, endings or oxygen contents can give very different values."], "caution": "Some of these results are doubtful; see the notes after them.", "substrate": {"formula": "ZrSe3", "space_group": "P2_1/m", "lattice_lengths_A": [5.418, 3.761, 9.544], "face": "(001)", "cells_in_the_ending": 1, "outer_planes_before_relaxing": "Se₂, Zr at 1.7 Å, Se at 2.6 Å", "on_the_relaxed_bare_face": "each element's outermost atom lies at a depth of 0.0 Å for Se and 1.6 Å for Zr", "hse06_gap_eV": 0.94, "r2scan_rvv10_gap_without_spin_orbit_coupling_eV": 0.56, "spin_orbit_coupling_included": true, "bare_ionisation_energy_eV": 5.71, "bare_electron_affinity_eV": 4.76}, "film": {"formula": "Pd3S", "space_group": "Cmcm", "lattice_lengths_A": [7.367, 5.358, 6.299], "face": "(001)", "cells_in_the_ending": 1, "outer_planes_before_relaxing": "Pd, Pd₂S at 1.6 Å", "on_the_relaxed_bare_face": "each element's outermost atom lies at a depth of 0.0 Å for S and 0.4 Å for Pd", "note": "The lattice lengths are the unstrained crystal's, and the bare levels the strained film's.", "bare_work_function_eV": 5.23}, "fit": "2 cells of Pd₃S(001) on 2 of ZrSe₃(001), with [010] along [100], in 40.8 Å² and 80 atoms; the film is strained by +2.1% and +1.1% in the plane and −3.4% along its normal", "values": {"electron_barrier_eV": 0.17, "hole_barrier_eV": 0.78, "work_of_separation_J_per_m2": 1.13, "shortest_distance_across_A": 2.43, "interface_dipole_eV": 0.3}, "standard_errors": {"electron_barrier_eV": 0.2, "hole_barrier_eV": 0.2, "interface_dipole_eV": 0.2}, "definitions": {"electron_barrier_eV": "The substrate's conduction edge less the Fermi level.", "hole_barrier_eV": "The Fermi level less the substrate's valence edge.", "work_of_separation_J_per_m2": "The energy to part the interface into two relaxed slabs, with the film still strained.", "shortest_distance_across_A": "The shortest distance between an atom of the substrate and one of the film.", "interface_dipole_eV": "How far joining raises the film's levels against the substrate's, from where a common vacuum level puts them.", "standard_errors": "Rough allowances for tied endings, a field in a slab, charge in r²SCAN's bands or a semimetal's gap on the k-mesh. They aren't statistical, and leave out the method's own error."}, "search": ["the learned potential PET-MAD, with D3's dispersion, relaxed 32 placings of 2 pairs of endings, and has a work of separation of 1.46 J/m² for this one, against its own bare slabs", "ZrSe₃ ends, before relaxing and in one cell of its face, in Se₂, Zr at 1.7 Å, Se at 2.6 Å", "Pd₃S ends, before relaxing and in one cell of its face, in Pd, Pd₂S at 1.6 Å"], "other_endings": ["with Pd₃S ending in Pd₂S, Pd at 1.6 Å, the search's own cells rank 0.81 J/m² behind in the same DFT, and that pair was taken no further"], "bonding": "shortest distance across 2.43 Å (Pd–Se, the film's atom first); contacts within 1.17 times their covalent radii and 0.7 Å of both atoms' shortest: Pd–Se 9.8 per nm² at 2.43–2.50 Å", "structure": {"cell_A": [[0.0, 5.418, 0.0], [-7.522, 0.0, 0.0], [0.0, 0.0, 51.2]], "symbols": "Se Se Zr Se Se Zr Se Se Se Se Zr Se Se Zr Se Se Se Se Zr Se Se Zr Se Se Se Se Zr Se Se Zr Se Se Se Se Zr Se Se Zr Se Se Se Se Zr Se Se Zr Se Se Pd Pd S Pd Pd Pd S Pd Pd Pd S Pd Pd Pd S Pd Pd Pd S Pd Pd Pd S Pd Pd Pd S Pd Pd Pd S Pd", "substrate_atoms": 48, "positions_from_the_learned_potential_A": [[-2.82, 5.23, 6.67], [-2.83, 2.16, 6.69], [-0.94, 0.98, 8.31], [-0.94, 3.69, 9.3], [-2.82, 0.98, 10.29], [-2.82, 3.69, 11.28], [-0.94, 2.49, 12.88], [-0.94, 4.84, 12.94], [-2.82, 1.06, 16.12], [-2.82, 3.41, 16.18], [-0.94, 2.21, 17.78], [-0.94, 4.92, 18.76], [-2.82, 2.21, 19.77], [-2.82, 4.92, 20.74], [-0.94, 3.72, 22.35], [-0.94, 0.66, 22.41], [-2.82, 2.29, 25.59], [-2.82, 4.64, 25.64], [-0.94, 3.45, 27.25], [-0.94, 0.73, 28.26], [-2.81, 3.44, 29.23], [-2.85, 0.73, 30.23], [-0.94, 5.0, 31.9], [-0.94, 1.98, 31.75], [-6.58, 5.23, 6.67], [-6.59, 2.16, 6.69], [-4.7, 0.98, 8.31], [-4.7, 3.69, 9.3], [-6.58, 0.98, 10.29], [-6.58, 3.69, 11.28], [-4.7, 2.49, 12.88], [-4.7, 4.84, 12.94], [-6.58, 1.06, 16.12], [-6.58, 3.41, 16.18], [-4.7, 2.21, 17.78], [-4.7, 4.92, 18.76], [-6.58, 2.21, 19.77], [-6.58, 4.92, 20.74], [-4.7, 3.72, 22.35], [-4.7, 0.66, 22.41], [-6.58, 2.29, 25.59], [-6.58, 4.64, 25.64], [-4.7, 3.45, 27.25], [-4.7, 0.74, 28.24], [-6.59, 3.44, 29.23], [-6.55, 0.73, 30.23], [-4.7, 4.77, 31.71], [-4.7, 2.06, 31.81], [-3.27, 3.9, 44.21], [-6.17, 3.9, 44.21], [-4.72, 2.13, 44.53], [-0.96, 3.21, 42.9], [-6.2, 2.45, 41.38], [-3.25, 2.44, 41.38], [-4.72, 4.23, 41.35], [-0.97, 3.26, 39.86], [-3.25, 4.06, 38.36], [-6.2, 4.06, 38.37], [-4.72, 2.27, 38.34], [-0.96, 3.26, 36.83], [-6.18, 2.5, 35.36], [-3.26, 2.49, 35.37], [-4.71, 4.28, 35.28], [-0.96, 3.36, 33.8], [-7.03, 1.19, 44.21], [-2.41, 1.19, 44.21], [-0.96, 4.84, 44.53], [-4.73, 0.5, 42.9], [-2.44, 5.15, 41.38], [-7.01, 5.15, 41.38], [-0.96, 1.52, 41.35], [-4.73, 0.55, 39.86], [-7.01, 1.35, 38.36], [-2.44, 1.35, 38.35], [-0.96, 4.98, 38.35], [-4.73, 0.55, 36.83], [-2.41, 5.21, 35.4], [-7.03, 5.21, 35.39], [-0.96, 1.59, 35.27], [-4.72, 0.6, 33.8]], "relaxed_positions_A": [[-2.82, 5.23, 6.67], [-2.83, 2.16, 6.69], [-0.94, 0.98, 8.31], [-0.94, 3.69, 9.3], [-2.82, 0.98, 10.29], [-2.82, 3.69, 11.28], [-0.94, 2.49, 12.88], [-0.94, 4.84, 12.94], [-2.82, 1.06, 16.12], [-2.82, 3.41, 16.18], [-0.94, 2.21, 17.78], [-0.94, 4.92, 18.76], [-2.82, 2.21, 19.77], [-2.82, 4.92, 20.74], [-0.94, 3.72, 22.35], [-0.94, 0.66, 22.41], [-2.82, 2.29, 25.59], [-2.82, 4.64, 25.64], [-0.94, 3.45, 27.25], [-0.94, 0.73, 28.25], [-2.82, 3.44, 29.23], [-2.86, 0.73, 30.23], [-0.94, 5.05, 31.96], [-0.94, 2.0, 31.72], [-6.58, 5.23, 6.67], [-6.59, 2.16, 6.69], [-4.7, 0.98, 8.31], [-4.7, 3.69, 9.3], [-6.58, 0.98, 10.29], [-6.58, 3.69, 11.28], [-4.7, 2.49, 12.88], [-4.7, 4.84, 12.94], [-6.58, 1.06, 16.12], [-6.58, 3.41, 16.18], [-4.7, 2.21, 17.78], [-4.7, 4.92, 18.76], [-6.58, 2.21, 19.77], [-6.58, 4.92, 20.74], [-4.7, 3.72, 22.35], [-4.7, 0.66, 22.41], [-6.58, 2.29, 25.59], [-6.58, 4.64, 25.64], [-4.7, 3.45, 27.25], [-4.7, 0.75, 28.22], [-6.59, 3.44, 29.23], [-6.54, 0.73, 30.23], [-4.7, 4.78, 31.69], [-4.7, 2.06, 31.83], [-3.26, 3.87, 44.24], [-6.17, 3.87, 44.24], [-4.72, 2.1, 44.56], [-0.96, 3.18, 42.93], [-6.19, 2.41, 41.41], [-3.24, 2.41, 41.41], [-4.71, 4.2, 41.38], [-0.96, 3.23, 39.89], [-3.23, 4.08, 38.37], [-6.21, 4.08, 38.37], [-4.72, 2.26, 38.39], [-0.96, 3.27, 36.84], [-6.18, 2.49, 35.38], [-3.26, 2.49, 35.38], [-4.72, 4.28, 35.33], [-0.96, 3.37, 33.81], [-7.03, 1.16, 44.24], [-2.41, 1.16, 44.24], [-0.96, 4.8, 44.56], [-4.72, 0.47, 42.93], [-2.43, 5.12, 41.41], [-7.01, 5.12, 41.41], [-0.95, 1.49, 41.38], [-4.72, 0.52, 39.89], [-7.0, 1.37, 38.36], [-2.44, 1.37, 38.35], [-0.96, 4.97, 38.38], [-4.72, 0.56, 36.86], [-2.43, 5.22, 35.4], [-7.01, 5.22, 35.39], [-0.96, 1.6, 35.29], [-4.72, 0.58, 33.79]], "largest_force_eV_per_A": 0.034}, "notes_on_the_results": {"warnings": ["The Fermi level has reached r²SCAN's own conduction band, whose carriers hold it back, so the barriers are less sure. The edges are read just behind the relaxed atoms.", "Alone, the slab of Pd₃S has rearranged, moving an atom of Pd by 2.4 Å. Its bare levels are that slab's, and the work is measured against it.", "The joined cell is the search's own, and wasn't started again from the lower bare film, so it may not be the lowest. A lower one would have a higher work, and could have another line-up and dipole.", "The comparison with measurements had each search's own bare slabs and joined cell, so it doesn't test a work that is found this way."]}, "run_times": ["structure search with the learned potential PET-MAD and D3 (80 atoms): 164 s on 16 vCPUs (AMD EPYC).", "r²SCAN+rVV10 potentials and edges of a bulk crystal in our DFT code (8 atoms): 10 s on 16 vCPUs (AMD EPYC).", "HSE06 band edges of a bulk crystal in our DFT code (8 atoms): 9 s on 16 vCPUs (AMD EPYC).", "r²SCAN+rVV10 relaxation of a slab in our DFT code, 5 runs (32 to 80 atoms): 40 to 305 s each on 16 vCPUs (Intel Xeon).", "r²SCAN+rVV10 single point of a slab in our DFT code, 5 runs (32 to 80 atoms): 37 to 344 s each on 16 vCPUs (Intel Xeon).", "r²SCAN+rVV10 relaxation of the film that starts from the table's slab in our DFT code (32 atoms): 320 s on 16 vCPUs (Intel Xeon).", "r²SCAN+rVV10 single point of the film that starts from the table's slab in our DFT code (32 atoms): 69 s on 16 vCPUs (Intel Xeon).", "HSE06 band edges of ZrSe₃, at listed points and over the zone, in our DFT code (8 atoms): 13 s on 16 vCPUs (AMD EPYC)."]}